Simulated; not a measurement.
{"material": "P-1 HfZrO₄(001) [baddeleyite (001)] on F-43m ZnS(100)", "family": "junctions of semiconductors and insulators", "design": {"substrate": "ZnS", "film": "HfZrO4", "fit": 1}, "method": "One abrupt interface between two stoichiometric slabs in vacuum, at 0 K, with the film strained to the substrate. Indices are on the axes of each space group's standard setting. Each crystal was relaxed beforehand in r²SCAN+rVV10 in VASP. The learned potential PET-MAD ranked its faces and endings, and with D3 chose the arrangement, and but for magnetic metals and some other magnets set the film's thinning and inner displacements and each slab's far face, which DFT holds as they are. r²SCAN+rVV10 in our DFT code (PAW, 480 eV, dipole correction) relaxed up to 6 Å on each side of the interface, and the same atoms of each slab alone, for up to three pairs of endings. The values are those of the pair with the highest work of separation less the cost of its two cuts, which is the potential's less what the bare slabs gain in DFT. Band edges are those of the unstrained bulk crystals in HSE06, plus any spin–orbit shift from r²SCAN in VASP, lined up by the atoms' potentials in each slab's middle, and followed to the interface along any field there.", "check_against_measurements": {"summary": "The valence offsets were compared with published measurements on 103 pairs, whatever face was measured, and the conduction offsets on 40, many of them derived from measured gaps. They were 0.91 and 0.93 eV off (root mean square). Half of the valence offsets were within 0.38 eV, but 19 missed by over 1 eV, and the worst by 3.9 eV. Sorted afterwards, those with a face that is said to be made neutral by a partly filled plane, or with a warning of a field, did no better than predicting no change, and those with a gap of over 6 eV were about 1.2 eV off. The work and the dipole are unchecked. About a fifth of the library was added after this comparison: most of its magnets, ordered alloys and semimetals, every crystal of over 24 atoms, and those with Pr, Nd or a noble gas.", "properties": {"valence offset": {"bar": "missed, with a mean error in a change of 0.92 eV, against a bar of 0.35 and 1.76 for predicting no change", "least_change_taken_as_resolved": "0.95 eV"}, "conduction offset": {"bar": "missed, with a mean error in a change of 0.70 eV, against a bar of 0.35 and 1.42 for predicting no change", "least_change_taken_as_resolved": "0.95 eV"}}}, "known_limit": "Our DFT code often warns that a k-mesh, which is shifted off Γ, lacks the crystal's symmetry. For 107 bulk crystals with that warning, the HSE06 gaps were within 0.1 eV of VASP's. Its effect on the slabs is untested.", "warnings": ["HfZrO₄ is a small ordered cell, which stands for a crystal whose mixed atoms are usually disordered. Its gap and band edges may differ from a random one's by a few tenths of an eV.", "Nothing tests how far the two crystals would react in time, or whether this interface could be grown. Other faces, endings or oxygen contents can give very different values."], "caution": "Some of these results are doubtful; see the notes after them.", "substrate": {"formula": "ZnS", "space_group": "F-43m", "lattice_lengths_A": [5.37, 5.37, 5.37], "face": "(100)", "cells_in_the_ending": 2, "outer_planes_before_relaxing": "Zn, S₂ at 1.3 Å, Zn₂ at 2.7 Å", "on_the_relaxed_bare_face": "each element's outermost atom lies at a depth of 0.0 Å for Zn and 0.2 Å for S", "hse06_gap_eV": 3.4, "r2scan_rvv10_gap_without_spin_orbit_coupling_eV": 2.7, "spin_orbit_coupling_included": true, "bare_ionisation_energy_eV": 6.3, "bare_electron_affinity_eV": 2.9}, "film": {"formula": "HfZrO4", "space_group": "P-1", "lattice_lengths_A": [5.118, 5.194, 5.295], "face": "(001)", "cells_in_the_ending": 1, "outer_planes_before_relaxing": "O, ZrO at 0.8 Å, HfO at 1.6 Å, O₂ at 2.5 Å (the cut goes through a plane of O₂, and leaves it partly filled, with O)", "on_the_relaxed_bare_face": "each element's outermost atom lies at a depth of 0.0 Å for O, 0.8 Å for Zr and 1.0 Å for Hf", "note": "The lattice lengths are the unstrained crystal's, and the bare levels the strained film's.", "hse06_gap_eV": 5.37, "r2scan_rvv10_gap_without_spin_orbit_coupling_eV": 4.29, "spin_orbit_coupling_included": true, "bare_ionisation_energy_eV": 8.24, "bare_electron_affinity_eV": 2.87}, "fit": "1 cell of HfZrO₄(001) on 2 of ZnS(100), with [010] along [001], in 28.8 Å² and 76 atoms; the film is strained by +4.9% and +3.4% in the plane and −3.5% along its normal", "values": {"valence_offset_eV": -2.21, "conduction_offset_eV": -0.25, "work_of_separation_J_per_m2": 1.51, "shortest_distance_across_A": 1.99, "interface_dipole_eV": -0.27, "alignment": "staggered (type II), with the lower conduction edge in HfZrO₄ and the higher valence edge in ZnS"}, "standard_errors": {"valence_offset_eV": 0.02, "conduction_offset_eV": 0.02, "interface_dipole_eV": 0.03}, "definitions": {"valence_offset_eV": "The film's valence edge less the substrate's.", "conduction_offset_eV": "The film's conduction edge less the substrate's.", "work_of_separation_J_per_m2": "The energy to part the interface into two relaxed slabs, with the film still strained.", "shortest_distance_across_A": "The shortest distance between an atom of the substrate and one of the film.", "interface_dipole_eV": "How far joining raises the film's levels against the substrate's, from where a common vacuum level puts them.", "standard_errors": "Rough allowances for tied endings, a field in a slab, charge in r²SCAN's bands or a semimetal's gap on the k-mesh. They aren't statistical, and leave out the method's own error."}, "search": ["the learned potential PET-MAD, with D3's dispersion, relaxed 64 placings of 4 pairs of endings, and has a work of separation of 1.53 J/m² for this one", "ZnS(100) is made neutral by a partly filled outer plane, and ends, before relaxing and in 2 cells of its face, in Zn, S₂ at 1.3 Å, Zn₂ at 2.7 Å", "HfZrO₄ ends, before relaxing and in one cell of its face, in O, ZrO at 0.8 Å, HfO at 1.6 Å, O₂ at 2.5 Å (the cut goes through a plane of O₂, and leaves it partly filled, with O)", "HfZrO₄'s indices are on its ordered cell's axes, and its (001) is the (001) face of its parent baddeleyite"], "other_endings": ["in the same DFT with HfZrO₄ ending in O, HfO at 0.8 Å, ZrO at 1.5 Å, O₂ at 2.5 Å (the cut goes through a plane of O₂, and leaves it partly filled, with O), which ranks 0.00 J/m² behind: valence offset −2.16 eV, conduction offset −0.20 eV, dipole −0.20 eV and work of separation 1.51 J/m², with a bare ionisation energy of 8.26 eV for HfZrO₄ and O–Zn nearest across (its joined cell's furthest atom, of Zn, moved 0.68 Å)", "in the same DFT with ZnS ending in S, Zn₂ at 1.3 Å, S₂ at 2.7 Å and HfZrO₄ ending in O, HfO at 0.8 Å, ZrO at 1.5 Å, O₂ at 2.5 Å (the cut goes through a plane of O₂, and leaves it partly filled, with O), which ranks 0.59 J/m² behind: valence offset −0.85 eV, conduction offset +1.11 eV, dipole −0.67 eV and work of separation 1.22 J/m², with a bare ionisation energy of 8.08 eV for ZnS, a bare ionisation energy of 8.26 eV for HfZrO₄ and O–Zn nearest across (its joined cell's furthest atom, of S, moved 0.60 Å)", "another pair of endings ties with the first, in this ranking or in the potential's alone, so its values could have come first"], "bonding": "shortest distance across 1.99 Å (O–Zn, the film's atom first); contacts within 1.17 times their covalent radii and 0.7 Å of both atoms' shortest: O–Zn 6.9 per nm² at 1.99–2.03 Å, Zr–S 6.9 per nm² at 2.92–3.19 Å, Hf–S 3.5 per nm² at 3.12 Å", "structure": {"cell_A": [[3.798, 3.798, 0.0], [-3.798, 3.798, 0.0], [0.0, 0.0, 51.2]], "symbols": "Zn S S Zn Zn S S Zn Zn S S Zn Zn S S Zn Zn S S Zn Zn S S Zn Zn S S Zn O O Zr Hf O O O O Hf Zr O O O O Zr Hf O O O O Hf Zr O O O O Zr Hf O O O O Hf Zr O O O O Zr Hf O O O O Hf Zr O O", "substrate_atoms": 28, "positions_from_the_learned_potential_A": [[1.89, 1.9, 6.73], [-0.21, 1.9, 6.93], [0.2, 5.7, 6.92], [3.8, 3.8, 8.31], [-0.0, 3.8, 8.31], [1.9, 3.78, 9.66], [-1.9, 3.82, 9.67], [1.9, 1.9, 11.03], [-1.9, 1.9, 11.0], [-0.0, 1.9, 12.35], [0.0, 5.7, 12.35], [-3.8, 3.8, 13.69], [0.0, 3.8, 13.69], [1.9, 3.8, 15.03], [-1.9, 3.8, 15.03], [1.9, 1.9, 16.38], [-1.9, 1.9, 16.38], [0.0, 1.9, 17.72], [0.0, 5.7, 17.72], [3.79, 3.79, 19.08], [-0.0, 3.8, 19.06], [1.88, 3.83, 20.4], [-1.89, 3.76, 20.4], [-1.9, 5.68, 21.67], [-1.85, 1.9, 21.81], [0.09, 1.69, 23.14], [-0.06, 5.91, 23.02], [0.13, 3.83, 23.76], [-1.4, 2.51, 44.47], [2.18, 2.66, 44.15], [-1.41, 4.33, 43.66], [2.3, 4.49, 43.42], [0.5, 0.56, 42.99], [0.37, 4.84, 42.65], [-1.35, 3.11, 41.92], [2.34, 3.78, 41.41], [-3.2, 3.47, 41.07], [0.36, 3.64, 40.77], [0.8, 1.59, 40.45], [0.03, 5.59, 39.86], [-1.7, 3.38, 39.47], [1.26, 3.59, 38.78], [-2.01, 5.33, 38.59], [1.56, 5.58, 38.15], [-0.21, 1.23, 37.96], [-0.39, 5.9, 37.2], [-1.95, 3.73, 37.02], [1.67, 4.6, 36.27], [-0.1, 0.26, 36.07], [-0.33, 4.3, 35.64], [0.2, 2.25, 35.45], [-0.67, 6.27, 34.68], [-2.32, 3.99, 34.5], [0.61, 4.22, 33.74], [1.14, 2.16, 33.55], [0.91, 6.21, 33.11], [-0.86, 1.86, 32.92], [-1.04, 6.53, 32.16], [-2.6, 4.36, 31.98], [1.02, 5.23, 31.22], [-0.75, 0.89, 31.03], [-0.97, 4.93, 30.6], [-0.45, 2.88, 30.4], [2.49, 3.09, 29.69], [0.79, 0.86, 29.35], [-0.02, 4.87, 28.71], [0.46, 2.82, 28.44], [0.2, 6.82, 28.11], [-1.54, 2.6, 27.81], [2.14, 3.37, 27.23], [0.47, 1.49, 26.62], [0.3, 5.93, 26.21], [-1.49, 1.84, 25.86], [-1.6, 5.85, 25.5], [-1.31, 3.73, 25.19], [1.84, 3.92, 24.78]], "relaxed_positions_A": [[1.89, 1.9, 6.73], [-0.21, 1.9, 6.93], [0.2, 5.7, 6.92], [3.8, 3.8, 8.31], [-0.0, 3.8, 8.31], [1.9, 3.78, 9.66], [-1.9, 3.82, 9.67], [1.9, 1.9, 11.03], [-1.9, 1.9, 11.0], [0.0, 1.9, 12.35], [0.0, 5.7, 12.35], [-3.8, 3.8, 13.69], [0.0, 3.8, 13.69], [1.9, 3.8, 15.03], [-1.9, 3.8, 15.03], [1.9, 1.9, 16.38], [-1.9, 1.9, 16.38], [0.0, 1.9, 17.72], [0.0, 5.7, 17.72], [3.79, 3.79, 19.07], [-0.0, 3.8, 19.05], [1.88, 3.83, 20.4], [-1.89, 3.77, 20.4], [-1.9, 5.69, 21.68], [-1.86, 1.9, 21.81], [0.08, 1.7, 23.16], [-0.05, 5.93, 23.04], [0.13, 3.84, 23.77], [-1.39, 2.49, 44.48], [2.19, 2.64, 44.16], [-1.4, 4.31, 43.67], [2.31, 4.47, 43.43], [0.5, 0.55, 42.99], [0.38, 4.83, 42.66], [-1.34, 3.09, 41.92], [2.35, 3.76, 41.42], [-3.19, 3.45, 41.07], [0.36, 3.62, 40.77], [0.8, 1.58, 40.46], [0.04, 5.58, 39.87], [-1.69, 3.37, 39.48], [1.27, 3.57, 38.79], [-2.01, 5.32, 38.6], [1.57, 5.56, 38.16], [-0.2, 1.22, 37.97], [-0.38, 5.88, 37.21], [-1.94, 3.72, 37.03], [1.68, 4.59, 36.27], [-0.09, 0.24, 36.08], [-0.32, 4.29, 35.65], [0.21, 2.23, 35.45], [-0.66, 6.26, 34.69], [-2.32, 3.97, 34.51], [0.62, 4.2, 33.75], [1.14, 2.15, 33.55], [0.92, 6.19, 33.12], [-0.85, 1.85, 32.92], [-1.03, 6.52, 32.17], [-2.59, 4.35, 31.99], [1.03, 5.22, 31.23], [-0.74, 0.88, 31.04], [-0.97, 4.92, 30.6], [-0.44, 2.87, 30.41], [2.51, 3.08, 29.71], [0.8, 0.85, 29.36], [-0.01, 4.85, 28.72], [0.47, 2.81, 28.45], [0.21, 6.8, 28.12], [-1.53, 2.59, 27.82], [2.14, 3.35, 27.25], [0.46, 1.49, 26.63], [0.31, 5.94, 26.22], [-1.48, 1.85, 25.85], [-1.6, 5.85, 25.51], [-1.3, 3.75, 25.21], [1.82, 3.93, 24.81]], "largest_force_eV_per_A": 0.053}, "notes_on_the_results": {"warnings": ["ZnS's bare levels, and so the dipole, are those of its partly filled plane, and may be far from a real surface's. So may the line-up, where the crystals hardly bond.", "In the slab of HfZrO₄, the elements' potentials have shifted from the bulk's by amounts that differ by 0.43 eV, and their mean places its edges.", "HfZrO₄'s bare levels, and so the dipole, are those of its partly filled plane, and may be far from a real surface's. So may the line-up, where the crystals hardly bond."]}, "run_times": ["structure search with the learned potential PET-MAD and D3 (76 atoms): 309 s on 16 vCPUs (AMD EPYC).", "r²SCAN+rVV10 potentials and edges of a bulk crystal in our DFT code, 2 runs (2 to 12 atoms): 4 to 6 s each on 16 vCPUs (AMD EPYC).", "HSE06 band edges of a bulk crystal in our DFT code, 2 runs (2 to 12 atoms): 9 s each on 16 vCPUs (AMD EPYC, Intel Xeon).", "r²SCAN+rVV10 relaxation of a slab in our DFT code, 7 runs (28 to 76 atoms): 34 to 202 s each on 16 vCPUs (AMD EPYC).", "r²SCAN+rVV10 single point of a slab in our DFT code, 7 runs (28 to 76 atoms): 15 to 113 s each on 16 vCPUs (AMD EPYC)."]}